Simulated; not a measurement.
{"series": "Wet etching by HO₂⁻, as an oxidant, with 3 further water molecules: Si–Si bonds of a centre with F in cages cut from silicon", "what_changes": "the site", "about": "These values are gathered from the members' own records, and the series may have further members that aren't given here. A pair of members is compared in the methods that have both. The methods disagree on it if two put it in opposite orders, each by more than any stated margin, and it's otherwise too close to tell if one is within that margin. Signs are counted likewise. A percentage is null where the mean size is within the margin. Agreement between methods doesn't show that they're right.", "quantities": [{"quantity": "the free-energy barrier at 25 °C, in kJ/mol, as the largest rise from the separate reactants, their complex or an intermediate", "methods_and_checks": ["Each cluster is a free molecule, whose name gives the bond that breaks after a dash, or as atoms 1 and 2 of its SMILES, and one step's rate isn't a film's etch rate. The functionals' values are def2-TZVPD single points by PySCF 2.15.1, in SMD water unless another continuum is named, on B3LYP-D4's structures, which a learned potential proposed, and with B3LYP-D4's vibrations. Any CCSD(T) is Psi4 1.11's DLPNO, with MP2's correction to the basis limit and ωB97M-V's solvation. The separate reactants are the cluster alone, and the etchant with its waters, each at 1 mol/L but for water, which is pure. Every method's barrier is along the path whose top is the lowest found by ωB97M-V, though it may start from a minimum beside that path, and every method's highest free energy is on that same path, which needn't be the lowest by the other methods. These calculations missed their check against measurements. ωB97M-V's barriers are 13 kJ/mol (17%) off on average for molecules in water, and order 49 of 53 clearly different pairs rightly, but its differences are about as far off as the measured ones are large. Against films' etch rates it's 27 kJ/mol (30%) off for Si, Ge and their compounds, and 44 (54%) too low for metals' oxides. It orders only 24 of 35 clear pairs of films rightly, and wrongly makes nitride faster than silica in dilute HF, and Ge slower than Si in H₂O₂.", "In our oxidations by peroxides, ωB97M-V is on average 14 kJ/mol (about 12% of the barrier) above CCSD(T) at 100 highest saddles whose O–O is over 1.7 Å, by up to 49, but on average level with it at 292 shorter ones. So a barrier with a long O–O is probably too high, and its choice between two mechanisms with unlike O–O lengths is unreliable.", "The products' complex is the lowest oxidised form that was found, which may lie further steps beyond the last saddle."], "members": [{"member": "SiF–Si at a corner of a ten-atom cage cut from silicon and capped with H, as on a (111) face", "note": "Oxidation in several steps.", "ωB97M-V": 52.0, "PBE0-D3(BJ)": 51.7, "r²SCAN-D4": 55.2, "LC-ωPBE-D3(BJ)": 82.7, "ωB97M-V in C-PCM": 56.2}, {"member": "SiF₂–Si on an edge of a ten-atom cage cut from silicon and capped with H, as on a (100) face", "note": "Oxidation in several steps. Its record lists a doubt.", "ωB97M-V": 39.2, "PBE0-D3(BJ)": 49.2, "r²SCAN-D4": 38.2, "LC-ωPBE-D3(BJ)": 46.5, "ωB97M-V in C-PCM": 40.9}, {"member": "SiF–Si across the dimer of a nine-atom cage cut from Si(100) and capped with H", "note": "Oxidation in several steps. Its record lists a doubt.", "PBE0-D3(BJ)": 43.8, "r²SCAN-D4": 38.3, "LC-ωPBE-D3(BJ)": 44.2, "ωB97M-V in C-PCM": 45.8}, {"member": "SiF–Si under the dimer of a nine-atom cage cut from Si(100) and capped with H", "note": "Oxidation in several steps.", "ωB97M-V": 34.4, "PBE0-D3(BJ)": 45.6, "r²SCAN-D4": 35.9, "LC-ωPBE-D3(BJ)": 44.7, "ωB97M-V in C-PCM": 40.7}]}, {"quantity": "the path's highest free energy above the separate reactants at 25 °C, in kJ/mol", "methods_and_checks": ["Each cluster is a free molecule, whose name gives the bond that breaks after a dash, or as atoms 1 and 2 of its SMILES, and one step's rate isn't a film's etch rate. The functionals' values are def2-TZVPD single points by PySCF 2.15.1, in SMD water unless another continuum is named, on B3LYP-D4's structures, which a learned potential proposed, and with B3LYP-D4's vibrations. Any CCSD(T) is Psi4 1.11's DLPNO, with MP2's correction to the basis limit and ωB97M-V's solvation. The separate reactants are the cluster alone, and the etchant with its waters, each at 1 mol/L but for water, which is pure. Every method's barrier is along the path whose top is the lowest found by ωB97M-V, though it may start from a minimum beside that path, and every method's highest free energy is on that same path, which needn't be the lowest by the other methods. These calculations missed their check against measurements. ωB97M-V's barriers are 13 kJ/mol (17%) off on average for molecules in water, and order 49 of 53 clearly different pairs rightly, but its differences are about as far off as the measured ones are large. Against films' etch rates it's 27 kJ/mol (30%) off for Si, Ge and their compounds, and 44 (54%) too low for metals' oxides. It orders only 24 of 35 clear pairs of films rightly, and wrongly makes nitride faster than silica in dilute HF, and Ge slower than Si in H₂O₂.", "In our oxidations by peroxides, ωB97M-V is on average 14 kJ/mol (about 12% of the barrier) above CCSD(T) at 100 highest saddles whose O–O is over 1.7 Å, by up to 49, but on average level with it at 292 shorter ones. So a barrier with a long O–O is probably too high, and its choice between two mechanisms with unlike O–O lengths is unreliable.", "The products' complex is the lowest oxidised form that was found, which may lie further steps beyond the last saddle."], "members": [{"member": "SiF–Si at a corner of a ten-atom cage cut from silicon and capped with H, as on a (111) face", "ωB97M-V": 49.7, "PBE0-D3(BJ)": 51.7, "r²SCAN-D4": 45.6, "LC-ωPBE-D3(BJ)": 82.7, "ωB97M-V in C-PCM": 47.3}, {"member": "SiF₂–Si on an edge of a ten-atom cage cut from silicon and capped with H, as on a (100) face", "ωB97M-V": 39.2, "PBE0-D3(BJ)": 49.2, "r²SCAN-D4": 38.2, "LC-ωPBE-D3(BJ)": 46.5, "ωB97M-V in C-PCM": 40.9}, {"member": "SiF–Si across the dimer of a nine-atom cage cut from Si(100) and capped with H", "PBE0-D3(BJ)": 43.8, "r²SCAN-D4": 38.3, "LC-ωPBE-D3(BJ)": 44.2, "ωB97M-V in C-PCM": 45.8}, {"member": "SiF–Si under the dimer of a nine-atom cage cut from Si(100) and capped with H", "ωB97M-V": 34.4, "PBE0-D3(BJ)": 45.6, "r²SCAN-D4": 35.9, "LC-ωPBE-D3(BJ)": 44.7, "ωB97M-V in C-PCM": 40.7}]}]}